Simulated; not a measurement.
{"series": "N₂ molecules in amorphous In–Ga oxide (In:Ga = 2:1)", "what_changes": "the site", "about": "These values are gathered from the members' own records, and the series may have further members that aren't given here. A pair of members is compared in the methods that have both. The methods disagree on it if two put it in opposite orders, each by more than any stated margin, and it's otherwise too close to tell if one is within that margin. Signs are counted likewise. A percentage is null where the mean size is within the margin. Agreement between methods doesn't show that they're right.", "quantities": [{"quantity": "the barrier of the lowest hop found at charge 0 (N₂ moves to another place), in eV", "methods_and_checks": ["Plane-wave PAW DFT in our DFT code, in periodic amorphous cells of about 72 metal atoms that a learned potential quenched and r²SCAN relaxed. r²SCAN found the structures, and the hybrids are single points there. DD-PBE0 has 1/ε∞ of exact exchange, and HISS is a double range-separated hybrid. Each site is an O that was chosen beside its cell's widest void. \"HSE06, relaxed\" is no single point, but has each structure converged again in HSE06. At each charge DFT relaxed starting structures about the site. Where a first round of those gave a form of the wanted sort, with an even number of electrons, a learned potential proposed more. The lowest form of that sort was taken, which needn't be the lowest in the cell. Where hops were searched, it then settled, step by step, into any lower minimum that it reaches with its charge kept, either over less than 0.2 eV or, if that minimum is no hop away, by a way no higher than its lowest hop. The film wasn't annealed about it. Only whole, neutral N₂ was searched. The first starts lay within about 3.5 Å of the chosen O, and were followed wherever they relaxed to. No dispersion correction was added, which would lower a molecule's energy in the film. Its turning and rattling are treated as harmonic vibrations, which is crude in a wide void. A hop moves the defect by over 1.5 Å, or changes which anions are bonded to each other. It keeps its charge all the way, and in r²SCAN has a barrier back of at least 0.15 eV. Ways on which the charge leaves for a band weren't aimed at, and don't count. A hop may only cross the void that it's in, and leaving that can take several times as much, so the lowest doesn't show how mobile it is. It starts beside its cell's widest void, so the barriers to leaving that are probably higher than those between narrower places. A hop's barrier is r²SCAN's highest saddle over the start, with no zero-point energy or correction for images. Where it has several, those within 0.1 eV of that one were tested too, and some lower ones, as where its prefactor is large. Its rate adds the waiting time over any of them that lengthens the wait by a quarter or more in some method. An untested one may still be the slowest. A rate is along that one way, and counts no time in any minimum but the start. A hop's end may fall further. A single hop may be undone, so these aren't the activation energies of diffusion. A hop is a site's lowest of its sort in r²SCAN, even where the defect would sooner ionise. A site has no value where none of that sort was converged, and may have none where its search suggests a lower one, so those that have one needn't be typical. Nor has it one in a method in which the hop is shallow, with a filled level at its start or a counted saddle over the conduction edge or within 0.3 eV of it. Of a site's hops that end with the same sort of bonds among anions, only the lowest counts, and none does where a lower way was left unjoined. At 14 sites of seven such defects in two compositions, r²SCAN's search was repeated with about twice the starts and paths. Two, of F and Cl in an O's place, found lower starts and hadn't ended. Of the others' 14 lowest barriers, eight stayed within 0.05 eV, and six fell, by 3 to 23%, so a lower hop is often missed. Converged again in cells four times as large, in r²SCAN at the lower cutoff, 13 barriers moved by 0.06 eV (root mean square; 4% of their mean), and one of them by about 20%. Another, which moves 26 atoms, didn't converge there. At the same structures, 94 r²SCAN barriers, none of them O₂'s, differed in VASP by 0.05 eV (root mean square; 4% of their mean), and the oxide ion's by 9%. Against the RPA at the same structures, 131 barriers of F, Cl, N₂ and the oxide ion differed by 8% in r²SCAN, 4% in HSE06, 5% in DD-PBE0 and 14% in HISS (root mean squares, over their mean of 1.3 eV). These defects' prefactors weren't tested, and nor was the harmonic approximation. We know of no measured barrier or rate that is surely this defect's, so these values are unchecked."], "members": [{"member": "cell 1, site 98", "r²SCAN": 1.43, "HSE06": 1.48, "DD-PBE0": 1.49, "HISS": 1.64}, {"member": "cell 2, site 76", "note": "It starts from a lower form than the first search's, into which it settled.", "r²SCAN": 2.05, "HSE06": 2.19, "DD-PBE0": 2.21, "HISS": 2.51, "HSE06, relaxed": 2.18}, {"member": "cell 3, site 142", "r²SCAN": 2.74, "HSE06": 2.73, "DD-PBE0": 2.74, "HISS": 2.86, "HSE06, relaxed": 2.73}, {"member": "cell 4, site 137", "r²SCAN": 2.38, "HSE06": 2.36, "DD-PBE0": 2.37, "HISS": 2.5, "HSE06, relaxed": 2.32}, {"member": "cell 5, site 177", "r²SCAN": 1.1, "HSE06": 1.23, "DD-PBE0": 1.23, "HISS": 1.39, "HSE06, relaxed": 1.22}, {"member": "cell 6, site 177", "note": "It starts from a lower form than the first search's, into which it settled.", "r²SCAN": 1.76, "HSE06": 1.78, "DD-PBE0": 1.79, "HISS": 1.81, "HSE06, relaxed": 1.8}, {"member": "cell 7, site 140", "r²SCAN": 2.79, "HSE06": 2.99, "DD-PBE0": 3.0, "HISS": 3.17, "HSE06, relaxed": 3.0}, {"member": "cell 8, site 120", "r²SCAN": 1.77, "HSE06": 1.72, "DD-PBE0": 1.71, "HISS": 1.64, "HSE06, relaxed": 1.7}], "agreement": {"margin": 0.05, "all methods": {"on_each_member's_sign": {"agree": 8, "disagree": 0}, "on_each_pair's_order": {"agree": 24, "disagree": 0, "too_close_to_tell": 4}}, "HSE06 against r²SCAN": {"on_each_member's_sign": {"agree": 8, "disagree": 0}, "on_each_pair's_order": {"agree": 26, "disagree": 0, "too_close_to_tell": 2}, "mean_difference": 0.0575, "mean_absolute_difference_as_percent_of_the_mean_size": 3.9, "mean_absolute_difference_in_changes_between_members_as_percent_of_their_mean_size": 14.6}, "DD-PBE0 against r²SCAN": {"on_each_member's_sign": {"agree": 8, "disagree": 0}, "on_each_pair's_order": {"agree": 26, "disagree": 0, "too_close_to_tell": 2}, "mean_difference": 0.065, "mean_absolute_difference_as_percent_of_the_mean_size": 4.1, "mean_absolute_difference_in_changes_between_members_as_percent_of_their_mean_size": 15.4}, "HISS against r²SCAN": {"on_each_member's_sign": {"agree": 8, "disagree": 0}, "on_each_pair's_order": {"agree": 24, "disagree": 0, "too_close_to_tell": 4}, "mean_difference": 0.187, "mean_absolute_difference_as_percent_of_the_mean_size": 11.0, "mean_absolute_difference_in_changes_between_members_as_percent_of_their_mean_size": 31.1}, "HSE06, relaxed against r²SCAN": {"on_each_member's_sign": {"agree": 7, "disagree": 0}, "on_each_pair's_order": {"agree": 19, "disagree": 0, "too_close_to_tell": 2}, "mean_difference": 0.0514, "mean_absolute_difference_as_percent_of_the_mean_size": 4.4, "mean_absolute_difference_in_changes_between_members_as_percent_of_their_mean_size": 17.7}}}, {"quantity": "the formation energy at charge 0, in eV", "methods_and_checks": ["Plane-wave PAW DFT in our DFT code, in periodic amorphous cells of about 72 metal atoms that a learned potential quenched and r²SCAN relaxed. r²SCAN found the structures, and the hybrids are single points there. DD-PBE0 has 1/ε∞ of exact exchange, and HISS is a double range-separated hybrid. Each site is an O that was chosen beside its cell's widest void. \"HSE06, relaxed\" is no single point, but has each structure converged again in HSE06. At each charge DFT relaxed starting structures about the site. Where a first round of those gave a form of the wanted sort, with an even number of electrons, a learned potential proposed more. The lowest form of that sort was taken, which needn't be the lowest in the cell. Where hops were searched, it then settled, step by step, into any lower minimum that it reaches with its charge kept, either over less than 0.2 eV or, if that minimum is no hop away, by a way no higher than its lowest hop. The film wasn't annealed about it. Only whole, neutral N₂ was searched. The first starts lay within about 3.5 Å of the chosen O, and were followed wherever they relaxed to. No dispersion correction was added, which would lower a molecule's energy in the film. Its turning and rattling are treated as harmonic vibrations, which is crude in a wide void. A formation energy counts from the free molecule at rest. A site that has no such form, as one that traps nothing, has no value. At 30 sites of ten such defects in three compositions, r²SCAN's search was repeated with up to twice the starts and other random shakes. Of their 55 forms, 51 kept their energy within 0.05 eV. The other four differed by 0.3 to 0.5 eV (20 to 35% of r²SCAN's mean gap), two each way, so a search can miss a lower form. In cells four times as large, relaxed again in r²SCAN at the lower cutoff and with no new search, 55 formation energies moved by 0.13 eV, and 39 levels by 0.12 (root mean squares; both about 9% of that gap). Those of charged added O, of two holes and of two trapped electrons moved by up to 0.5. At the same structures, 16 r²SCAN levels differed in VASP by 0.04 eV, and 47 formation energies by 0.08 (root mean squares; 3 and 6% of that gap). No energy or level of this defect in an amorphous film was compared with a measurement, so those and their trends with composition are unchecked."], "members": [{"member": "cell 1, site 98", "r²SCAN": 2.13, "HSE06": 2.4, "DD-PBE0": 2.36, "HISS": 2.05, "HSE06, relaxed": 2.42}, {"member": "cell 2, site 76", "note": "A form of it settled lower while its hops were searched.", "r²SCAN": 1.4, "HSE06": 1.64, "DD-PBE0": 1.6, "HISS": 1.29, "HSE06, relaxed": 1.66}, {"member": "cell 3, site 142", "r²SCAN": 0.9, "HSE06": 1.26, "DD-PBE0": 1.23, "HISS": 1.03, "HSE06, relaxed": 1.26}, {"member": "cell 4, site 137", "r²SCAN": 1.17, "HSE06": 1.49, "DD-PBE0": 1.45, "HISS": 1.22, "HSE06, relaxed": 1.5}, {"member": "cell 5, site 177", "r²SCAN": 2.11, "HSE06": 2.46, "DD-PBE0": 2.43, "HSE06, relaxed": 2.57}, {"member": "cell 6, site 177", "note": "A form of it settled lower while its hops were searched.", "r²SCAN": 0.76, "HSE06": 1.04, "DD-PBE0": 1.01, "HISS": 0.84, "HSE06, relaxed": 1.0}, {"member": "cell 7, site 140", "note": "A form of it settled lower while its hops were searched.", "r²SCAN": 1.02, "HSE06": 1.36, "DD-PBE0": 1.33, "HISS": 1.18, "HSE06, relaxed": 1.37}, {"member": "cell 8, site 120", "r²SCAN": 2.33, "HSE06": 2.8, "DD-PBE0": 2.78, "HISS": 2.77, "HSE06, relaxed": 2.8}]}]}